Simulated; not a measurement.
{"series": "O in conducting nitrides, at vacancies", "what_changes": "the host", "about": "These values are gathered from the members' own records, and the series may have further members that aren't given here. A pair of members is compared in the methods that have both. The methods disagree on it if two put it in opposite orders, each by more than any stated margin, and it's otherwise too close to tell if one is within that margin. Signs are counted likewise. A percentage is null where the mean size is within the margin. Agreement between methods doesn't show that they're right.", "quantities": [{"quantity": "the static solution energy from the guest's element, with the removed atom going to its own pure element, in eV", "methods_and_checks": ["The guest's element is taken as O₂ gas. Calculated in VASP, in an ideal crystal, at r²SCAN's structures, which began from learned potentials' searches. The other methods are single points. We found no sound measurement for this sort of guest and host, so these values are unchecked."], "members": [{"member": "TiN (N site)", "r²SCAN": -1.62, "r²SCAN+rVV10": -1.57, "PBEsol": -1.52, "RPBE": -1.63}, {"member": "TiN (Ti site)", "r²SCAN": 4.24, "r²SCAN+rVV10": 4.33, "PBEsol": 5.0, "RPBE": 4.39}, {"member": "Ti₂AlN (Al site)", "r²SCAN": -1.18, "r²SCAN+rVV10": -1.2, "PBEsol": -1.09, "RPBE": -0.82}, {"member": "Ti₂AlN (N site)", "r²SCAN": -1.25, "r²SCAN+rVV10": -1.24, "PBEsol": -1.1, "RPBE": -1.16}, {"member": "Ti₂AlN (Ti site)", "r²SCAN": -0.33, "r²SCAN+rVV10": -0.28, "PBEsol": 0.07, "RPBE": -0.03}, {"member": "Ti₂N (N site)", "r²SCAN": -1.49, "r²SCAN+rVV10": -1.48, "PBEsol": -1.39, "RPBE": -1.39}, {"member": "Ti₂N (Ti site)", "r²SCAN": -0.89, "r²SCAN+rVV10": -0.9, "PBEsol": -0.6, "RPBE": -0.48}, {"member": "ordered TiAlN₂ (Al site)", "note": "That vacancy isn't a plain one: when alone a host atom takes another element's site, and with the guest a host atom leaves its site. The guest is hardly bound, or repelled, at the places tried near that vacancy, and one further off may bind it more.", "r²SCAN": 1.65, "r²SCAN+rVV10": 1.68, "PBEsol": 2.18, "RPBE": 1.79}, {"member": "ordered TiAlN₂ (N site)", "r²SCAN": -1.72, "r²SCAN+rVV10": -1.7, "PBEsol": -1.69, "RPBE": -1.76}, {"member": "ordered TiAlN₂ (Ti site)", "note": "That vacancy isn't a plain one: when alone a host atom takes another element's site, and with the guest a host atom takes another element's site. The guest is hardly bound, or repelled, at the places tried near that vacancy, and one further off may bind it more.", "r²SCAN": 2.79, "r²SCAN+rVV10": 2.84, "PBEsol": 3.46, "RPBE": 3.0}, {"member": "ordered Ti₂CN (C site)", "note": "In the lowest interstitial at least one of the host's atoms has left its own site, which may take a high barrier. The values assume that such an atom stays near, though it may go off altogether and leave the guest with a vacancy. By the quicker settings, the guest in the undisturbed crystal lies about 1.3 eV higher, and would have a higher solution energy, a stronger binding to vacancies and perhaps a lower barrier, by up to that much. That vacancy isn't a plain one: when alone a host atom takes another element's site, and with the guest a host atom takes another element's site. Its own record lists a doubt.", "r²SCAN": -3.67, "r²SCAN+rVV10": -3.77, "PBEsol": -3.74, "RPBE": -3.16}, {"member": "ordered Ti₂CN (N site)", "note": "In the lowest interstitial at least one of the host's atoms has left its own site, which may take a high barrier. The values assume that such an atom stays near, though it may go off altogether and leave the guest with a vacancy. By the quicker settings, the guest in the undisturbed crystal lies about 1.3 eV higher, and would have a higher solution energy, a stronger binding to vacancies and perhaps a lower barrier, by up to that much. Its own record lists a doubt.", "r²SCAN": -1.97, "r²SCAN+rVV10": -1.94, "PBEsol": -1.83, "RPBE": -1.96}, {"member": "ordered Ti₂CN (Ti site)", "note": "In the lowest interstitial at least one of the host's atoms has left its own site, which may take a high barrier. The values assume that such an atom stays near, though it may go off altogether and leave the guest with a vacancy. By the quicker settings, the guest in the undisturbed crystal lies about 1.3 eV higher, and would have a higher solution energy, a stronger binding to vacancies and perhaps a lower barrier, by up to that much. That vacancy isn't a plain one: with the guest a host atom leaves its site. Its own record lists a doubt.", "r²SCAN": 2.18, "r²SCAN+rVV10": 2.22, "PBEsol": 2.11, "RPBE": 2.09}, {"member": "V₂N (N site)", "note": "N has 2 kinds of site, and its lowest vacancy found is on the Wyckoff site 2d alone, and on the site 1a with the guest, so the binding energy includes that move.", "r²SCAN": -0.82, "r²SCAN+rVV10": -0.81, "PBEsol": -0.66, "RPBE": -0.71}, {"member": "V₂N (V site)", "r²SCAN": -0.71, "r²SCAN+rVV10": -0.71, "PBEsol": -0.41, "RPBE": -0.23}, {"member": "ZrN (N site)", "r²SCAN": -1.44, "r²SCAN+rVV10": -1.42, "PBEsol": -1.41, "RPBE": -1.45}, {"member": "ZrN (Zr site)", "r²SCAN": 1.67, "r²SCAN+rVV10": 1.83, "PBEsol": 2.87, "RPBE": 2.09}, {"member": "Nb₂N (N site)", "note": "N has 2 kinds of site, and its lowest vacancy found is on the Wyckoff site 2d alone, and on the site 1a with the guest, so the binding energy includes that move.", "r²SCAN": -0.75, "r²SCAN+rVV10": -0.73, "PBEsol": -0.55, "RPBE": -0.6}, {"member": "Nb₂N (Nb site)", "r²SCAN": -0.96, "r²SCAN+rVV10": -0.92, "PBEsol": -0.61, "RPBE": -0.44}, {"member": "Nb₄N₃ (N site)", "note": "This crystal has empty places, and in the lowest interstitial at least one of its atoms has left its own site, which may take a high barrier. By the quicker settings, the guest in the undisturbed crystal lies about 0.1 eV higher, and would have a higher solution energy, a stronger binding to vacancies and perhaps a lower barrier, by up to that much. N has 2 kinds of site, and its lowest vacancy found is on the Wyckoff site 4d with or without the guest. Its own record lists a doubt.", "r²SCAN": -1.32, "r²SCAN+rVV10": -1.29, "PBEsol": -1.25, "RPBE": -1.29}, {"member": "Nb₄N₃ (Nb site)", "note": "This crystal has empty places, and in the lowest interstitial at least one of its atoms has left its own site, which may take a high barrier. By the quicker settings, the guest in the undisturbed crystal lies about 0.1 eV higher, and would have a higher solution energy, a stronger binding to vacancies and perhaps a lower barrier, by up to that much. Nb has 2 kinds of site, and its lowest vacancy found is on the Wyckoff site 4e with or without the guest. That vacancy isn't a plain one: with the guest a host atom leaves its site. Its own record lists a doubt.", "r²SCAN": -2.43, "r²SCAN+rVV10": -2.37, "PBEsol": -2.02, "RPBE": -2.03}, {"member": "hexagonal NbN (N site)", "r²SCAN": -1.38, "r²SCAN+rVV10": -1.36, "PBEsol": -1.07, "RPBE": -1.19}, {"member": "hexagonal NbN (Nb site)", "r²SCAN": 3.01, "r²SCAN+rVV10": 3.1, "PBEsol": 3.01, "RPBE": 2.81}, {"member": "orthorhombic MoN (N site)", "note": "In the lowest interstitial at least one of the host's atoms has left its own site, which may take a high barrier. The values assume that such an atom stays near, though it may go off altogether and leave the guest with a vacancy. By the quicker settings, the guest in the undisturbed crystal lies about 2.4 eV higher, and would have a higher solution energy, a stronger binding to vacancies and perhaps a lower barrier, by up to that much. Its own record lists a doubt.", "r²SCAN": -1.45, "r²SCAN+rVV10": -1.38, "PBEsol": -0.6, "RPBE": -0.99}, {"member": "HfN (Hf site)", "r²SCAN": 0.51, "r²SCAN+rVV10": 0.72, "PBEsol": 1.78, "RPBE": 0.85}, {"member": "HfN (N site)", "r²SCAN": -0.93, "r²SCAN+rVV10": -0.91, "PBEsol": -0.93, "RPBE": -0.96}, {"member": "Ta₂N (N site)", "note": "N has 2 kinds of site, and its lowest vacancy found is on the Wyckoff site 2d with or without the guest.", "r²SCAN": -0.31, "r²SCAN+rVV10": -0.29, "PBEsol": -0.17, "RPBE": -0.25}, {"member": "Ta₂N (Ta site)", "r²SCAN": -0.85, "r²SCAN+rVV10": -0.81, "RPBE": -0.39}, {"member": "Ta₄N₅ (N site)", "note": "N has 2 kinds of site, and its lowest vacancy found is on the Wyckoff site 8h with or without the guest.", "r²SCAN": -1.46, "r²SCAN+rVV10": -1.41, "PBEsol": -1.18, "RPBE": -1.32}, {"member": "Ta₄N₅ (Ta site)", "note": "That vacancy isn't a plain one: with the guest a host atom leaves its site.", "r²SCAN": 1.84, "r²SCAN+rVV10": 1.96, "PBEsol": 2.76, "RPBE": 2.22}, {"member": "Ta₅N₆ (N site)", "note": "Its own record lists a doubt.", "r²SCAN": -1.27, "r²SCAN+rVV10": -1.23, "PBEsol": -1.0, "RPBE": -1.13}, {"member": "Ta₅N₆ (Ta site)", "note": "Ta has 2 kinds of site, and its lowest vacancy found is on the Wyckoff site 4d alone, and on the site 6g with the guest, so the binding energy includes that move. The guest is hardly bound, or repelled, at the places tried near that vacancy, and one further off may bind it more. Its own record lists a doubt.", "r²SCAN": 0.64, "r²SCAN+rVV10": 0.79, "PBEsol": 1.83, "RPBE": 0.99}, {"member": "ordered TiTaN₂ (N site)", "note": "Its own record lists a doubt.", "r²SCAN": -1.47, "r²SCAN+rVV10": -1.41, "PBEsol": -1.12, "RPBE": -1.35}, {"member": "ordered TiTaN₂ (Ta site)", "note": "That vacancy isn't a plain one: when alone a host atom takes another element's site, and with the guest a host atom takes another element's site. Its own record lists a doubt.", "r²SCAN": -0.86, "r²SCAN+rVV10": -0.76, "PBEsol": 0.74, "RPBE": 0.04}, {"member": "ordered TiTaN₂ (Ti site)", "note": "Its own record lists a doubt.", "r²SCAN": 0.91, "r²SCAN+rVV10": 1.01, "PBEsol": 2.23, "RPBE": 1.56}, {"member": "ε-TaN (N site)", "note": "Its own record lists a doubt.", "r²SCAN": -0.63, "r²SCAN+rVV10": -0.61, "PBEsol": -0.49}, {"member": "ε-TaN (Ta site)", "note": "Ta has 2 kinds of site, and its lowest vacancy found is on the Wyckoff site 2d with or without the guest. Its own record lists a doubt.", "r²SCAN+rVV10": 0.65, "PBEsol": 0.83, "RPBE": 0.5}, {"member": "θ-TaN (N site)", "r²SCAN": -0.7, "r²SCAN+rVV10": -0.67, "PBEsol": -0.54, "RPBE": -0.59}, {"member": "θ-TaN (Ta site)", "r²SCAN": 2.68, "r²SCAN+rVV10": 2.78, "PBEsol": 2.82, "RPBE": 2.47}, {"member": "NbO-type WN (N site)", "note": "This crystal has empty places, and in the lowest interstitial at least one of its atoms has left its own site, which may take a high barrier. By the quicker settings, the guest in the undisturbed crystal lies about 1.5 eV higher, and would have a higher solution energy, a stronger binding to vacancies and perhaps a lower barrier, by up to that much. Its own record lists a doubt.", "r²SCAN": -2.19, "r²SCAN+rVV10": -2.16, "PBEsol": -2.01, "RPBE": -2.05}, {"member": "NbO-type WN (W site)", "note": "This crystal has empty places, and in the lowest interstitial at least one of its atoms has left its own site, which may take a high barrier. By the quicker settings, the guest in the undisturbed crystal lies about 1.5 eV higher, and would have a higher solution energy, a stronger binding to vacancies and perhaps a lower barrier, by up to that much. That vacancy isn't a plain one: with the guest a host atom leaves its site. Its own record lists a doubt.", "r²SCAN": -0.42, "r²SCAN+rVV10": -0.37, "PBEsol": 0.11, "RPBE": -0.02}]}, {"quantity": "the static binding energy of an interstitial guest to the vacancy, positive where they attract, in eV", "methods_and_checks": ["Calculated in VASP, in an ideal crystal, at r²SCAN's structures, which began from learned potentials' searches. The other methods are single points. We found no sound measurement for this sort of guest and host, so these values are unchecked."], "members": [{"member": "TiN (N site)", "r²SCAN": 6.65, "r²SCAN+rVV10": 6.76, "PBEsol": 6.57, "RPBE": 6.09}, {"member": "TiN (Ti site)", "r²SCAN": 0.79, "r²SCAN+rVV10": 0.84, "PBEsol": 0.88, "RPBE": 0.75}, {"member": "Ti₂AlN (Al site)", "r²SCAN": 0.71, "r²SCAN+rVV10": 0.72, "PBEsol": 0.67, "RPBE": 0.75}, {"member": "Ti₂AlN (N site)", "r²SCAN": 2.46, "r²SCAN+rVV10": 2.51, "PBEsol": 2.55, "RPBE": 2.24}, {"member": "Ti₂AlN (Ti site)", "r²SCAN": 0.2, "r²SCAN+rVV10": 0.17, "PBEsol": 0.13, "RPBE": 0.25}, {"member": "Ti₂N (N site)", "r²SCAN": 1.69, "r²SCAN+rVV10": 1.7, "PBEsol": 1.86, "RPBE": 1.66}, {"member": "Ti₂N (Ti site)", "r²SCAN": 0.42, "r²SCAN+rVV10": 0.42, "PBEsol": 0.41, "RPBE": 0.45}, {"member": "ordered TiAlN₂ (Al site)", "note": "That vacancy isn't a plain one: when alone a host atom takes another element's site, and with the guest a host atom leaves its site. The guest is hardly bound, or repelled, at the places tried near that vacancy, and one further off may bind it more.", "r²SCAN": -0.16, "r²SCAN+rVV10": -0.13, "PBEsol": -0.11, "RPBE": -0.23}, {"member": "ordered TiAlN₂ (N site)", "r²SCAN": 6.41, "r²SCAN+rVV10": 6.49, "PBEsol": 6.04, "RPBE": 5.67}, {"member": "ordered TiAlN₂ (Ti site)", "note": "That vacancy isn't a plain one: when alone a host atom takes another element's site, and with the guest a host atom takes another element's site. The guest is hardly bound, or repelled, at the places tried near that vacancy, and one further off may bind it more.", "r²SCAN": -0.07, "r²SCAN+rVV10": -0.02, "PBEsol": 0.04, "RPBE": -0.13}, {"member": "ordered Ti₂CN (C site)", "note": "In the lowest interstitial at least one of the host's atoms has left its own site, which may take a high barrier. The values assume that such an atom stays near, though it may go off altogether and leave the guest with a vacancy. By the quicker settings, the guest in the undisturbed crystal lies about 1.3 eV higher, and would have a higher solution energy, a stronger binding to vacancies and perhaps a lower barrier, by up to that much. That vacancy isn't a plain one: when alone a host atom takes another element's site, and with the guest a host atom takes another element's site. Its own record lists a doubt.", "r²SCAN": 5.65, "r²SCAN+rVV10": 5.76, "PBEsol": 4.98, "RPBE": 4.82}, {"member": "ordered Ti₂CN (N site)", "note": "In the lowest interstitial at least one of the host's atoms has left its own site, which may take a high barrier. The values assume that such an atom stays near, though it may go off altogether and leave the guest with a vacancy. By the quicker settings, the guest in the undisturbed crystal lies about 1.3 eV higher, and would have a higher solution energy, a stronger binding to vacancies and perhaps a lower barrier, by up to that much. Its own record lists a doubt.", "r²SCAN": 5.68, "r²SCAN+rVV10": 5.79, "PBEsol": 5.01, "RPBE": 4.84}, {"member": "ordered Ti₂CN (Ti site)", "note": "In the lowest interstitial at least one of the host's atoms has left its own site, which may take a high barrier. The values assume that such an atom stays near, though it may go off altogether and leave the guest with a vacancy. By the quicker settings, the guest in the undisturbed crystal lies about 1.3 eV higher, and would have a higher solution energy, a stronger binding to vacancies and perhaps a lower barrier, by up to that much. That vacancy isn't a plain one: with the guest a host atom leaves its site. Its own record lists a doubt.", "r²SCAN": 4.13, "r²SCAN+rVV10": 4.21, "PBEsol": 4.28, "RPBE": 3.97}, {"member": "V₂N (N site)", "note": "N has 2 kinds of site, and its lowest vacancy found is on the Wyckoff site 2d alone, and on the site 1a with the guest, so the binding energy includes that move.", "r²SCAN": 2.08, "r²SCAN+rVV10": 2.09, "PBEsol": 2.05, "RPBE": 1.93}, {"member": "V₂N (V site)", "r²SCAN": 1.06, "r²SCAN+rVV10": 1.06, "PBEsol": 1.03, "RPBE": 1.07}, {"member": "ZrN (N site)", "r²SCAN": 4.15, "r²SCAN+rVV10": 4.23, "PBEsol": 4.5, "RPBE": 3.99}, {"member": "ZrN (Zr site)", "r²SCAN": 0.15, "r²SCAN+rVV10": 0.17, "RPBE": 0.22}, {"member": "Nb₂N (N site)", "note": "N has 2 kinds of site, and its lowest vacancy found is on the Wyckoff site 2d alone, and on the site 1a with the guest, so the binding energy includes that move.", "r²SCAN": 1.74, "r²SCAN+rVV10": 1.75, "PBEsol": 1.75, "RPBE": 1.68}, {"member": "Nb₂N (Nb site)", "r²SCAN": 1.18, "r²SCAN+rVV10": 1.17, "PBEsol": 1.19, "RPBE": 1.23}, {"member": "Nb₄N₃ (N site)", "note": "This crystal has empty places, and in the lowest interstitial at least one of its atoms has left its own site, which may take a high barrier. By the quicker settings, the guest in the undisturbed crystal lies about 0.1 eV higher, and would have a higher solution energy, a stronger binding to vacancies and perhaps a lower barrier, by up to that much. N has 2 kinds of site, and its lowest vacancy found is on the Wyckoff site 4d with or without the guest. Its own record lists a doubt.", "r²SCAN": 1.13, "r²SCAN+rVV10": 1.15, "PBEsol": 1.16, "RPBE": 1.06}, {"member": "Nb₄N₃ (Nb site)", "note": "This crystal has empty places, and in the lowest interstitial at least one of its atoms has left its own site, which may take a high barrier. By the quicker settings, the guest in the undisturbed crystal lies about 0.1 eV higher, and would have a higher solution energy, a stronger binding to vacancies and perhaps a lower barrier, by up to that much. Nb has 2 kinds of site, and its lowest vacancy found is on the Wyckoff site 4e with or without the guest. That vacancy isn't a plain one: with the guest a host atom leaves its site. Its own record lists a doubt.", "r²SCAN": 1.43, "r²SCAN+rVV10": 1.47, "PBEsol": 1.38, "RPBE": 1.35}, {"member": "hexagonal NbN (N site)", "r²SCAN": 6.18, "r²SCAN+rVV10": 6.28, "PBEsol": 6.13, "RPBE": 5.63}, {"member": "hexagonal NbN (Nb site)", "r²SCAN": 0.82, "r²SCAN+rVV10": 0.87, "PBEsol": 1.06, "RPBE": 0.93}, {"member": "orthorhombic MoN (N site)", "note": "In the lowest interstitial at least one of the host's atoms has left its own site, which may take a high barrier. The values assume that such an atom stays near, though it may go off altogether and leave the guest with a vacancy. By the quicker settings, the guest in the undisturbed crystal lies about 2.4 eV higher, and would have a higher solution energy, a stronger binding to vacancies and perhaps a lower barrier, by up to that much. Its own record lists a doubt.", "r²SCAN": 4.42, "r²SCAN+rVV10": 4.54, "PBEsol": 4.17, "RPBE": 3.77}, {"member": "HfN (Hf site)", "r²SCAN": 0.14, "r²SCAN+rVV10": 0.17, "RPBE": 0.19}, {"member": "HfN (N site)", "r²SCAN": 3.59, "r²SCAN+rVV10": 3.7, "PBEsol": 4.12, "RPBE": 3.41}, {"member": "Ta₂N (N site)", "note": "N has 2 kinds of site, and its lowest vacancy found is on the Wyckoff site 2d with or without the guest.", "r²SCAN": 1.87, "r²SCAN+rVV10": 1.87, "PBEsol": 1.82, "RPBE": 1.77}, {"member": "Ta₂N (Ta site)", "r²SCAN": 1.54, "r²SCAN+rVV10": 1.53, "PBEsol": 1.49, "RPBE": 1.53}, {"member": "Ta₄N₅ (N site)", "note": "N has 2 kinds of site, and its lowest vacancy found is on the Wyckoff site 8h with or without the guest.", "r²SCAN": 4.81, "r²SCAN+rVV10": 4.86, "PBEsol": 5.19, "RPBE": 4.73}, {"member": "Ta₄N₅ (Ta site)", "note": "That vacancy isn't a plain one: with the guest a host atom leaves its site.", "r²SCAN": 0.63, "r²SCAN+rVV10": 0.67, "PBEsol": 1.32, "RPBE": 0.91}, {"member": "Ta₅N₆ (N site)", "note": "Its own record lists a doubt.", "r²SCAN": 4.47, "r²SCAN+rVV10": 4.52, "PBEsol": 4.74, "RPBE": 4.26}, {"member": "Ta₅N₆ (Ta site)", "note": "Ta has 2 kinds of site, and its lowest vacancy found is on the Wyckoff site 4d alone, and on the site 6g with the guest, so the binding energy includes that move. The guest is hardly bound, or repelled, at the places tried near that vacancy, and one further off may bind it more. Its own record lists a doubt.", "r²SCAN": -0.16, "r²SCAN+rVV10": -0.2, "PBEsol": -0.07, "RPBE": -0.06}, {"member": "ordered TiTaN₂ (N site)", "note": "Its own record lists a doubt.", "r²SCAN": 3.95, "r²SCAN+rVV10": 4.06, "PBEsol": 5.14, "RPBE": 4.28}, {"member": "ordered TiTaN₂ (Ta site)", "note": "That vacancy isn't a plain one: when alone a host atom takes another element's site, and with the guest a host atom takes another element's site. Its own record lists a doubt.", "r²SCAN+rVV10": 0.89, "PBEsol": 1.29, "RPBE": 0.94}, {"member": "ordered TiTaN₂ (Ti site)", "note": "Its own record lists a doubt.", "r²SCAN+rVV10": 0.86, "PBEsol": 1.18, "RPBE": 0.88}, {"member": "ε-TaN (N site)", "note": "Its own record lists a doubt.", "r²SCAN": 1.99, "r²SCAN+rVV10": 2.0, "PBEsol": 1.92, "RPBE": 1.77}, {"member": "ε-TaN (Ta site)", "note": "Ta has 2 kinds of site, and its lowest vacancy found is on the Wyckoff site 2d with or without the guest. Its own record lists a doubt.", "r²SCAN+rVV10": 0.23, "PBEsol": 0.25, "RPBE": 0.31}, {"member": "θ-TaN (N site)", "r²SCAN": 5.93, "r²SCAN+rVV10": 6.05, "PBEsol": 5.92, "RPBE": 5.36}, {"member": "θ-TaN (Ta site)", "r²SCAN": 1.08, "r²SCAN+rVV10": 1.13, "PBEsol": 1.22, "RPBE": 1.16}, {"member": "NbO-type WN (N site)", "note": "This crystal has empty places, and in the lowest interstitial at least one of its atoms has left its own site, which may take a high barrier. By the quicker settings, the guest in the undisturbed crystal lies about 1.5 eV higher, and would have a higher solution energy, a stronger binding to vacancies and perhaps a lower barrier, by up to that much. Its own record lists a doubt.", "r²SCAN": 3.1, "r²SCAN+rVV10": 3.16, "PBEsol": 3.31, "RPBE": 3.19}, {"member": "NbO-type WN (W site)", "note": "This crystal has empty places, and in the lowest interstitial at least one of its atoms has left its own site, which may take a high barrier. By the quicker settings, the guest in the undisturbed crystal lies about 1.5 eV higher, and would have a higher solution energy, a stronger binding to vacancies and perhaps a lower barrier, by up to that much. That vacancy isn't a plain one: with the guest a host atom leaves its site. Its own record lists a doubt.", "r²SCAN": 2.36, "r²SCAN+rVV10": 2.37, "PBEsol": 2.51, "RPBE": 2.43}]}]}